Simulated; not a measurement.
{"series": "Ordered monolayers: R–NH₂ → RNH₂*; bare monoclinic HfO₂(001); 2.53 molecules per nm²", "what_changes": "the tail", "about": "These values are gathered from the members' own records, and the series may have further members that aren't given here. A pair of members is compared in the methods that have both. The methods disagree on it if two put it in opposite orders, each by more than any stated margin, and it's otherwise too close to tell if one is within that margin. Signs are counted likewise. A percentage is null where the mean size is within the margin. Agreement between methods doesn't show that they're right.", "quantities": [{"quantity": "the energy of the equation, per molecule, in eV", "methods_and_checks": ["Plane-wave PAW DFT in VASP 6.6.1, at 0 K with no vibrations. rev-vdW-DF2 relaxed the structures, and r²SCAN+rVV10, optB88-vdW and BEEF-vdW are single points on those. These calculations missed our marks against measured monolayers, as their changes of work function are off by 69 to 87%, mostly too negative, and their energies are unchecked. A second, harder search of 55 random layers found a packing over 0.1 eV lower for 3 of them, by up to 0.3 eV (16%). It moved their changes of work function, which depend strongly on the packing, by about 0.14 eV (12%) on average, and by up to 1.6 eV."], "members": [{"member": "R = butyl", "note": "One of the face's O has moved by 1.7 Å under the layer, and the values include that change of the face.", "rev-vdW-DF2": -1.96, "r²SCAN+rVV10": -2.09, "optB88-vdW": -2.17, "BEEF-vdW": -1.57}, {"member": "R = phenyl", "note": "One of the face's O has moved by 1.7 Å under the layer, and the values include that change of the face.", "rev-vdW-DF2": -1.71, "r²SCAN+rVV10": -1.85, "optB88-vdW": -1.92, "BEEF-vdW": -1.36}, {"member": "R = octyl", "note": "One of the face's O has moved by 1.7 Å under the layer, and the values include that change of the face.", "rev-vdW-DF2": -2.24, "r²SCAN+rVV10": -2.36, "optB88-vdW": -2.57, "BEEF-vdW": -1.85}, {"member": "R = 1H,1H,2H,2H-perfluorodecyl", "note": "One of the face's O has moved by 1.7 Å under the layer, and the values include that change of the face.", "rev-vdW-DF2": -2.29, "r²SCAN+rVV10": -2.56, "optB88-vdW": -2.8, "BEEF-vdW": -2.12}, {"member": "R = dodecyl", "note": "One of the face's O has moved by 1.7 Å under the layer, and the values include that change of the face.", "rev-vdW-DF2": -2.48, "r²SCAN+rVV10": -2.61, "optB88-vdW": -2.96, "BEEF-vdW": -2.01}], "agreement": {"margin": 0.1, "all methods": {"on_each_member's_sign": {"agree": 5, "disagree": 0}, "on_each_pair's_order": {"agree": 8, "disagree": 1, "too_close_to_tell": 1}}, "r²SCAN+rVV10 against rev-vdW-DF2": {"on_each_member's_sign": {"agree": 5, "disagree": 0}, "on_each_pair's_order": {"agree": 8, "disagree": 0, "too_close_to_tell": 2}, "mean_difference": -0.158, "mean_absolute_difference_as_percent_of_the_mean_size": 7.4, "mean_absolute_difference_in_changes_between_members_as_percent_of_their_mean_size": 16.6}, "optB88-vdW against rev-vdW-DF2": {"on_each_member's_sign": {"agree": 5, "disagree": 0}, "on_each_pair's_order": {"agree": 9, "disagree": 0, "too_close_to_tell": 1}, "mean_difference": -0.348, "mean_absolute_difference_as_percent_of_the_mean_size": 16.3, "mean_absolute_difference_in_changes_between_members_as_percent_of_their_mean_size": 46.5}, "BEEF-vdW against rev-vdW-DF2": {"on_each_member's_sign": {"agree": 5, "disagree": 0}, "on_each_pair's_order": {"agree": 8, "disagree": 1, "too_close_to_tell": 1}, "mean_difference": 0.354, "mean_absolute_difference_as_percent_of_the_mean_size": 16.6, "mean_absolute_difference_in_changes_between_members_as_percent_of_their_mean_size": 34.2}}}, {"quantity": "the change of work function, in eV", "methods_and_checks": ["Plane-wave PAW DFT in VASP 6.6.1, at 0 K with no vibrations. rev-vdW-DF2 relaxed the structures, and r²SCAN+rVV10, optB88-vdW and BEEF-vdW are single points on those. These calculations missed our marks against measured monolayers, as their changes of work function are off by 69 to 87%, mostly too negative, and their energies are unchecked. A second, harder search of 55 random layers found a packing over 0.1 eV lower for 3 of them, by up to 0.3 eV (16%). It moved their changes of work function, which depend strongly on the packing, by about 0.14 eV (12%) on average, and by up to 1.6 eV."], "members": [{"member": "R = butyl", "note": "One of the face's O has moved by 1.7 Å under the layer, and the values include that change of the face.", "rev-vdW-DF2": -2.19, "r²SCAN+rVV10": -2.23, "optB88-vdW": -2.2, "BEEF-vdW": -2.19}, {"member": "R = phenyl", "note": "One of the face's O has moved by 1.7 Å under the layer, and the values include that change of the face.", "rev-vdW-DF2": -1.82, "r²SCAN+rVV10": -1.85, "optB88-vdW": -1.83, "BEEF-vdW": -1.82}, {"member": "R = octyl", "note": "One of the face's O has moved by 1.7 Å under the layer, and the values include that change of the face.", "rev-vdW-DF2": -2.12, "r²SCAN+rVV10": -2.16, "optB88-vdW": -2.13, "BEEF-vdW": -2.12}, {"member": "R = 1H,1H,2H,2H-perfluorodecyl", "note": "One of the face's O has moved by 1.7 Å under the layer, and the values include that change of the face.", "rev-vdW-DF2": -1.08, "r²SCAN+rVV10": -1.1, "optB88-vdW": -1.08, "BEEF-vdW": -1.08}, {"member": "R = dodecyl", "note": "One of the face's O has moved by 1.7 Å under the layer, and the values include that change of the face.", "rev-vdW-DF2": -1.93, "r²SCAN+rVV10": -1.97, "optB88-vdW": -1.94, "BEEF-vdW": -1.94}], "agreement": {"margin": 0.3, "all methods": {"on_each_member's_sign": {"agree": 5, "disagree": 0}, "on_each_pair's_order": {"agree": 5, "disagree": 0, "too_close_to_tell": 5}}, "r²SCAN+rVV10 against rev-vdW-DF2": {"on_each_member's_sign": {"agree": 5, "disagree": 0}, "on_each_pair's_order": {"agree": 5, "disagree": 0, "too_close_to_tell": 5}, "mean_difference": -0.034, "mean_absolute_difference_as_percent_of_the_mean_size": 1.9, "mean_absolute_difference_in_changes_between_members_as_percent_of_their_mean_size": 2.0}, "optB88-vdW against rev-vdW-DF2": {"on_each_member's_sign": {"agree": 5, "disagree": 0}, "on_each_pair's_order": {"agree": 5, "disagree": 0, "too_close_to_tell": 5}, "mean_difference": -0.008, "mean_absolute_difference_as_percent_of_the_mean_size": 0.4, "mean_absolute_difference_in_changes_between_members_as_percent_of_their_mean_size": 0.8}, "BEEF-vdW against rev-vdW-DF2": {"on_each_member's_sign": {"agree": 5, "disagree": 0}, "on_each_pair's_order": {"agree": 5, "disagree": 0, "too_close_to_tell": 5}, "mean_difference": -0.002, "mean_absolute_difference_as_percent_of_the_mean_size": 0.1, "mean_absolute_difference_in_changes_between_members_as_percent_of_their_mean_size": 0.8}}}]}